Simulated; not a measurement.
{"material": "R-3m KPrS₂(0001) on C2/c YNbO₄(22-1)", "family": "junctions of semiconductors and insulators", "design": {"substrate": "YNbO4", "film": "KPrS2", "fit": 1}, "method": "One abrupt interface between two stoichiometric slabs in vacuum, at 0 K, with the film strained to the substrate. Indices are on the axes of each space group's standard setting. Each crystal was relaxed beforehand in r²SCAN+rVV10 in VASP. The learned potential PET-MAD ranked its faces and endings, and with D3 chose the arrangement, and but for magnetic metals and some other magnets set the film's thinning and inner displacements and each slab's far face, which DFT holds as they are. r²SCAN+rVV10 in our DFT code (PAW, 480 eV, dipole correction) relaxed up to 6 Å on each side of the interface, and the same atoms of each slab alone, for up to three pairs of endings. The values are those of the pair with the highest work of separation less the cost of its two cuts, which is the potential's less what the bare slabs gain in DFT. Band edges are those of the unstrained bulk crystals in HSE06, plus any spin–orbit shift from r²SCAN in VASP, lined up by the atoms' potentials in each slab's middle, and followed to the interface along any field there.", "check_against_measurements": {"summary": "The valence offsets were compared with published measurements on 103 pairs, whatever face was measured, and the conduction offsets on 40, many of them derived from measured gaps. They were 0.91 and 0.93 eV off (root mean square). Half of the valence offsets were within 0.38 eV, but 19 missed by over 1 eV, and the worst by 3.9 eV. Sorted afterwards, those with a face that is said to be made neutral by a partly filled plane, or with a warning of a field, did no better than predicting no change, and those with a gap of over 6 eV were about 1.2 eV off. The work and the dipole are unchecked. About a fifth of the library was added after this comparison: most of its magnets, ordered alloys and semimetals, every crystal of over 24 atoms, and those with Pr, Nd or a noble gas.", "properties": {"valence offset": {"bar": "missed, with a mean error in a change of 0.92 eV, against a bar of 0.35 and 1.76 for predicting no change", "least_change_taken_as_resolved": "0.95 eV"}, "conduction offset": {"bar": "missed, with a mean error in a change of 0.70 eV, against a bar of 0.35 and 1.42 for predicting no change", "least_change_taken_as_resolved": "0.95 eV"}}}, "known_limit": "Our DFT code often warns that a k-mesh, which is shifted off Γ, lacks the crystal's symmetry. For 107 bulk crystals with that warning, the HSE06 gaps were within 0.1 eV of VASP's. Its effect on the slabs is untested.", "warnings": ["The 4f electrons of Pr are held in the core, as for a trivalent atom, by pslibrary's PAW files with an added f projector that was set by agreement with VASP.", "In real KPrS₂, 4f levels can lie inside this gap, which may then be narrower, and neither code has them.", "Nothing tests how far the two crystals would react in time, or whether this interface could be grown. Other faces, endings or oxygen contents can give very different values."], "caution": "Some of these results are doubtful; see the notes after them.", "substrate": {"formula": "YNbO4", "space_group": "C2/c", "lattice_lengths_A": [7.042, 10.927, 5.073], "face": "(22-1)", "cells_in_the_ending": 1, "outer_planes_before_relaxing": "O, O₃ at 1.1 Å, Y₂Nb₂ at 1.7 Å, O₃ at 2.3 Å", "on_the_relaxed_bare_face": "each element's outermost atom lies at a depth of 0.0 Å for O, 1.7 Å for Nb and 1.8 Å for Y", "hse06_gap_eV": 5.18, "r2scan_rvv10_gap_without_spin_orbit_coupling_eV": 4.1, "spin_orbit_coupling_included": true, "bare_ionisation_energy_eV": 8.14, "bare_electron_affinity_eV": 2.95}, "film": {"formula": "KPrS2", "space_group": "R-3m", "lattice_lengths_A": [4.207, 4.207, 21.896], "face": "(0001)", "cells_in_the_ending": 2, "outer_planes_before_relaxing": "K, S₂ at 2.1 Å", "on_the_relaxed_bare_face": "each element's outermost atom lies at a depth of 0.0 Å for K, 1.7 Å for S and 3.1 Å for Pr", "note": "The lattice lengths are the unstrained crystal's, and the bare levels the strained film's.", "hse06_gap_eV": 3.08, "r2scan_rvv10_gap_without_spin_orbit_coupling_eV": 2.54, "spin_orbit_coupling_included": true, "bare_ionisation_energy_eV": 3.22, "bare_electron_affinity_eV": 0.14}, "fit": "6 cells of KPrS₂(0001) on 2 of YNbO₄(22-1), with [10-10] along [102], in 98.8 Å² and 240 atoms; the film is strained by +5.0% and +2.3% in the plane and −3.3% along its normal", "values": {"valence_offset_eV": 4.34, "conduction_offset_eV": 2.23, "work_of_separation_J_per_m2": 0.28, "shortest_distance_across_A": 2.49, "interface_dipole_eV": -0.58, "alignment": "staggered (type II), with the lower conduction edge in YNbO₄ and the higher valence edge in KPrS₂"}, "standard_errors": {}, "definitions": {"valence_offset_eV": "The film's valence edge less the substrate's.", "conduction_offset_eV": "The film's conduction edge less the substrate's.", "work_of_separation_J_per_m2": "The energy to part the interface into two relaxed slabs, with the film still strained.", "shortest_distance_across_A": "The shortest distance between an atom of the substrate and one of the film.", "interface_dipole_eV": "How far joining raises the film's levels against the substrate's, from where a common vacuum level puts them."}, "search": ["the learned potential PET-MAD, with D3's dispersion, relaxed 32 placings, and has a work of separation of 0.53 J/m² for this one", "YNbO₄ ends, before relaxing and in one cell of its face, in O, O₃ at 1.1 Å, Y₂Nb₂ at 1.7 Å, O₃ at 2.3 Å", "KPrS₂(0001) is made neutral by a partly filled outer plane, and ends, before relaxing and in 2 cells of its face, in K, S₂ at 2.1 Å", "the potential has no spin, and was given La in place of Pr"], "other_endings": [], "bonding": "shortest distance across 2.49 Å (K–O, the film's atom first); contacts within 1.17 times their covalent radii and 0.7 Å of both atoms' shortest: K–O 4.1 per nm² at 2.49–3.05 Å", "structure": {"cell_A": [[-0.169, 7.597, 0.0], [-13.0, 0.0, 0.0], [0.0, 0.0, 57.6]], "symbols": "O O O O Nb Y Y Nb O O O O O O O O Nb Y Y Nb O O O O O O O O Nb Y Y Nb O O O O O O O O Nb Y Y Nb O O O O O O O O Nb Y Y Nb O O O O O O O O Nb Y Y Nb O O O O O O O O Nb Y Y Nb O O O O O O O O Nb Y Y Nb O O O O O O O O Nb Y Y Nb O O O O O O O O Nb Y Y Nb O O O O O O O O Nb Y Y Nb O O O O O O O O Nb Y Y Nb O O O O O O O O Nb Y Y Nb O O O O O O O O Nb Y Y Nb O O O O K S S Pr Pr S S K K S S Pr Pr S S K K S S Pr Pr S S K K S S Pr Pr S S K K S S Pr Pr S S K K S S Pr Pr S S K K S S Pr Pr S S K K S S Pr Pr S S K K S S Pr Pr S S K", "substrate_atoms": 168, "positions_from_the_learned_potential_A": [[-2.51, 3.93, 6.89], [-4.03, 6.43, 7.92], [-6.34, 4.36, 7.98], [-6.43, 0.14, 8.13], [-5.71, 6.06, 8.55], [-2.18, 0.16, 8.76], [-5.62, 2.3, 8.78], [-2.16, 4.06, 8.57], [-1.37, 2.32, 9.05], [-1.6, 5.82, 9.32], [-3.88, 3.67, 9.33], [-4.15, 0.77, 9.83], [-5.55, 5.78, 10.39], [-5.92, 2.64, 10.91], [-1.69, 0.52, 10.95], [-1.93, 3.99, 11.28], [-1.16, 2.29, 11.53], [-4.25, 4.2, 11.56], [-0.98, 6.06, 11.64], [-4.01, 0.39, 11.67], [-3.36, 6.29, 12.04], [-3.41, 2.11, 12.26], [-5.72, 0.11, 12.3], [-6.17, 4.56, 12.86], [-0.93, 2.01, 13.33], [-1.38, 6.5, 13.87], [-3.69, 4.44, 13.91], [-3.73, 0.3, 14.13], [-3.11, 6.18, 14.46], [-6.1, 0.49, 14.55], [-2.82, 2.39, 14.6], [-5.98, 4.29, 14.68], [-5.18, 2.57, 15.02], [-5.4, 6.04, 15.23], [-1.21, 3.98, 15.27], [-1.49, 0.87, 15.81], [-2.92, 5.91, 16.29], [-3.2, 2.8, 16.83], [-5.51, 0.74, 16.87], [-5.73, 4.2, 17.09], [-4.93, 2.49, 17.42], [-1.59, 4.39, 17.51], [-4.81, 6.29, 17.55], [-1.3, 0.6, 17.64], [-0.67, 6.48, 17.97], [-0.72, 2.34, 18.19], [-3.03, 0.28, 18.23], [-3.48, 4.77, 18.77], [-4.74, 2.22, 19.25], [-5.19, 6.7, 19.79], [-1.0, 4.64, 19.83], [-1.05, 0.51, 20.04], [-0.42, 6.39, 20.38], [-3.41, 0.69, 20.47], [-0.13, 2.59, 20.51], [-3.29, 4.5, 20.6], [-2.5, 2.78, 20.93], [-2.71, 6.24, 21.15], [-5.02, 4.18, 21.19], [-5.3, 1.07, 21.73], [-0.27, 6.1, 22.22], [-0.52, 2.98, 22.78], [-2.86, 0.97, 22.84], [-3.06, 4.39, 23.05], [-2.23, 2.7, 23.38], [-5.42, 4.63, 23.4], [-2.16, 6.49, 23.47], [-5.07, 0.8, 23.52], [-4.49, 6.69, 23.85], [-4.57, 2.55, 24.16], [-0.33, 0.44, 24.15], [-0.88, 4.91, 24.68], [-2.1, 2.33, 25.25], [-2.54, 7.02, 25.76], [-4.82, 4.87, 25.78], [-4.87, 0.75, 26.15], [-4.24, 6.6, 26.47], [-0.63, 0.8, 26.26], [-4.06, 2.92, 26.32], [-0.7, 4.6, 26.51], [-6.34, 2.95, 26.96], [-6.65, 6.28, 27.19], [-2.35, 4.21, 27.22], [-3.9, 6.57, 28.19], [-9.01, 3.93, 6.89], [-10.53, 6.43, 7.92], [-12.84, 4.36, 7.98], [-12.93, 0.14, 8.13], [-12.21, 6.06, 8.55], [-8.68, 0.16, 8.76], [-12.12, 2.3, 8.78], [-8.66, 4.06, 8.57], [-7.87, 2.32, 9.05], [-8.1, 5.82, 9.32], [-10.38, 3.67, 9.33], [-10.65, 0.77, 9.83], [-12.05, 5.78, 10.39], [-12.42, 2.64, 10.91], [-8.19, 0.52, 10.95], [-8.43, 3.99, 11.28], [-7.66, 2.29, 11.53], [-10.75, 4.2, 11.56], [-7.48, 6.06, 11.64], [-10.51, 0.39, 11.67], [-9.86, 6.29, 12.04], [-9.91, 2.11, 12.26], [-12.22, 0.11, 12.3], [-12.67, 4.56, 12.86], [-7.43, 2.01, 13.33], [-7.88, 6.5, 13.87], [-10.19, 4.44, 13.91], [-10.23, 0.3, 14.13], [-9.61, 6.18, 14.46], [-12.6, 0.49, 14.55], [-9.32, 2.39, 14.6], [-12.48, 4.29, 14.68], [-11.68, 2.57, 15.02], [-11.9, 6.04, 15.23], [-7.71, 3.98, 15.27], [-7.99, 0.87, 15.81], [-9.42, 5.91, 16.29], [-9.7, 2.8, 16.83], [-12.01, 0.74, 16.87], [-12.23, 4.2, 17.09], [-11.43, 2.49, 17.42], [-8.09, 4.39, 17.51], [-11.31, 6.29, 17.55], [-7.8, 0.6, 17.64], [-7.17, 6.48, 17.97], [-7.22, 2.34, 18.19], [-9.53, 0.28, 18.23], [-9.98, 4.77, 18.77], [-11.24, 2.22, 19.25], [-11.69, 6.7, 19.79], [-7.5, 4.64, 19.83], [-7.55, 0.51, 20.04], [-6.92, 6.39, 20.38], [-9.91, 0.69, 20.47], [-6.63, 2.59, 20.51], [-9.79, 4.5, 20.6], [-9.0, 2.78, 20.93], [-9.21, 6.24, 21.15], [-11.52, 4.18, 21.19], [-11.8, 1.07, 21.73], [-6.75, 6.1, 22.23], [-7.02, 2.97, 22.79], [-9.34, 0.97, 22.83], [-9.55, 4.4, 23.04], [-8.74, 2.7, 23.38], [-11.93, 4.63, 23.39], [-8.63, 6.49, 23.45], [-11.59, 0.8, 23.52], [-10.99, 6.68, 23.84], [-11.06, 2.57, 24.11], [-6.8, 0.45, 24.18], [-7.36, 4.91, 24.69], [-8.6, 2.33, 25.25], [-9.0, 7.0, 25.7], [-11.36, 4.87, 25.78], [-11.39, 0.75, 25.97], [-10.72, 6.64, 26.37], [-7.12, 0.8, 26.28], [-10.58, 2.91, 26.27], [-7.25, 4.61, 26.52], [-12.8, 2.91, 26.93], [-0.18, 6.3, 27.17], [-8.94, 4.26, 27.19], [-10.4, 6.85, 28.06], [-10.33, 5.59, 50.71], [-12.51, 6.86, 49.0], [-10.27, 3.15, 48.92], [-10.2, 0.62, 47.52], [-8.11, 4.36, 47.4], [-8.05, 1.82, 45.97], [-10.3, 5.69, 45.96], [-8.16, 6.93, 43.93], [-10.24, 3.13, 43.93], [-10.19, 0.59, 41.88], [-12.44, 4.39, 41.88], [-8.05, 1.86, 40.4], [-10.3, 5.66, 40.4], [-10.23, 3.13, 38.93], [-8.15, 6.93, 38.93], [-10.18, 0.6, 36.87], [-8.1, 4.39, 36.87], [-12.37, 1.89, 34.9], [-10.29, 5.63, 34.93], [-10.22, 3.1, 33.33], [-8.14, 6.95, 33.45], [-8.02, 4.46, 31.93], [-10.13, 0.57, 32.01], [-10.18, 5.54, 30.15], [-6.0, 5.59, 50.71], [-8.18, 6.86, 49.0], [-5.93, 3.15, 48.92], [-5.87, 0.62, 47.52], [-3.78, 4.36, 47.4], [-3.72, 1.82, 45.97], [-5.97, 5.69, 45.96], [-3.82, 6.93, 43.93], [-5.91, 3.13, 43.93], [-5.86, 0.59, 41.88], [-8.11, 4.39, 41.88], [-3.71, 1.86, 40.4], [-5.96, 5.66, 40.4], [-5.9, 3.13, 38.93], [-3.82, 6.93, 38.93], [-5.85, 0.6, 36.87], [-3.77, 4.39, 36.87], [-8.04, 1.9, 34.93], [-5.95, 5.64, 34.96], [-5.88, 3.12, 33.32], [-3.8, 6.95, 33.45], [-3.76, 4.48, 31.91], [-5.82, 0.58, 32.03], [-5.84, 5.91, 29.99], [-1.67, 5.59, 50.71], [-3.84, 6.86, 49.0], [-1.6, 3.15, 48.92], [-1.53, 0.62, 47.52], [-12.45, 4.36, 47.4], [-12.38, 1.82, 45.97], [-1.64, 5.69, 45.96], [-12.49, 6.93, 43.93], [-1.57, 3.13, 43.93], [-1.52, 0.59, 41.88], [-3.77, 4.39, 41.88], [-12.38, 1.86, 40.4], [-1.63, 5.66, 40.4], [-1.57, 3.13, 38.93], [-12.49, 6.93, 38.93], [-1.52, 0.6, 36.87], [-12.43, 4.39, 36.87], [-3.69, 1.9, 34.92], [-1.61, 5.64, 34.93], [-1.56, 3.12, 33.28], [-12.48, 6.94, 33.39], [-12.44, 4.45, 31.89], [-1.5, 0.56, 31.98], [-1.82, 5.83, 29.86]], "relaxed_positions_A": [[-2.51, 3.93, 6.89], [-4.03, 6.43, 7.92], [-6.34, 4.36, 7.98], [-6.43, 0.14, 8.13], [-5.71, 6.06, 8.55], [-2.18, 0.16, 8.76], [-5.62, 2.3, 8.78], [-2.16, 4.06, 8.57], [-1.37, 2.32, 9.05], [-1.6, 5.82, 9.32], [-3.88, 3.67, 9.33], [-4.15, 0.77, 9.83], [-5.55, 5.78, 10.39], [-5.92, 2.64, 10.91], [-1.69, 0.52, 10.95], [-1.93, 3.99, 11.28], [-1.16, 2.29, 11.53], [-4.25, 4.2, 11.56], [-0.98, 6.06, 11.64], [-4.01, 0.39, 11.67], [-3.36, 6.29, 12.04], [-3.41, 2.11, 12.26], [-5.72, 0.11, 12.3], [-6.17, 4.56, 12.86], [-0.93, 2.01, 13.33], [-1.38, 6.5, 13.87], [-3.69, 4.44, 13.91], [-3.73, 0.3, 14.13], [-3.11, 6.18, 14.46], [-6.1, 0.49, 14.55], [-2.82, 2.39, 14.6], [-5.98, 4.29, 14.68], [-5.18, 2.57, 15.02], [-5.4, 6.04, 15.23], [-1.21, 3.98, 15.27], [-1.49, 0.87, 15.81], [-2.92, 5.91, 16.29], [-3.2, 2.8, 16.83], [-5.51, 0.74, 16.87], [-5.73, 4.2, 17.09], [-4.93, 2.49, 17.42], [-1.59, 4.39, 17.51], [-4.81, 6.29, 17.55], [-1.3, 0.6, 17.64], [-0.67, 6.48, 17.97], [-0.72, 2.34, 18.19], [-3.03, 0.28, 18.23], [-3.48, 4.77, 18.77], [-4.74, 2.22, 19.25], [-5.19, 6.7, 19.79], [-1.0, 4.64, 19.83], [-1.05, 0.51, 20.04], [-0.42, 6.39, 20.38], [-3.41, 0.69, 20.47], [-0.13, 2.59, 20.51], [-3.29, 4.5, 20.6], [-2.5, 2.78, 20.93], [-2.71, 6.24, 21.15], [-5.02, 4.18, 21.19], [-5.3, 1.07, 21.73], [-0.26, 6.11, 22.21], [-0.5, 2.96, 22.77], [-2.83, 0.98, 22.82], [-3.05, 4.38, 23.02], [-2.22, 2.7, 23.41], [-5.41, 4.61, 23.43], [-2.16, 6.49, 23.5], [-5.07, 0.8, 23.53], [-4.48, 6.69, 23.81], [-4.54, 2.55, 24.16], [-0.33, 0.45, 24.16], [-0.88, 4.88, 24.64], [-2.09, 2.33, 25.26], [-2.53, 7.01, 25.76], [-4.78, 4.84, 25.72], [-4.86, 0.74, 26.12], [-4.25, 6.57, 26.48], [-0.62, 0.78, 26.31], [-4.06, 2.91, 26.37], [-0.69, 4.6, 26.48], [-6.33, 2.96, 26.91], [-6.59, 6.27, 27.1], [-2.35, 4.26, 27.16], [-3.92, 6.52, 28.18], [-9.01, 3.93, 6.89], [-10.53, 6.43, 7.92], [-12.84, 4.36, 7.98], [-12.93, 0.14, 8.13], [-12.21, 6.06, 8.55], [-8.68, 0.16, 8.76], [-12.12, 2.3, 8.78], [-8.66, 4.06, 8.57], [-7.87, 2.32, 9.05], [-8.1, 5.82, 9.32], [-10.38, 3.67, 9.33], [-10.65, 0.77, 9.83], [-12.05, 5.78, 10.39], [-12.42, 2.64, 10.91], [-8.19, 0.52, 10.95], [-8.43, 3.99, 11.28], [-7.66, 2.29, 11.53], [-10.75, 4.2, 11.56], [-7.48, 6.06, 11.64], [-10.51, 0.39, 11.67], [-9.86, 6.29, 12.04], [-9.91, 2.11, 12.26], [-12.22, 0.11, 12.3], [-12.67, 4.56, 12.86], [-7.43, 2.01, 13.33], [-7.88, 6.5, 13.87], [-10.19, 4.44, 13.91], [-10.23, 0.3, 14.13], [-9.61, 6.18, 14.46], [-12.6, 0.49, 14.55], [-9.32, 2.39, 14.6], [-12.48, 4.29, 14.68], [-11.68, 2.57, 15.02], [-11.9, 6.04, 15.23], [-7.71, 3.98, 15.27], [-7.99, 0.87, 15.81], [-9.42, 5.91, 16.29], [-9.7, 2.8, 16.83], [-12.01, 0.74, 16.87], [-12.23, 4.2, 17.09], [-11.43, 2.49, 17.42], [-8.09, 4.39, 17.51], [-11.31, 6.29, 17.55], [-7.8, 0.6, 17.64], [-7.17, 6.48, 17.97], [-7.22, 2.34, 18.19], [-9.53, 0.28, 18.23], [-9.98, 4.77, 18.77], [-11.24, 2.22, 19.25], [-11.69, 6.7, 19.79], [-7.5, 4.64, 19.83], [-7.55, 0.51, 20.04], [-6.92, 6.39, 20.38], [-9.91, 0.69, 20.47], [-6.63, 2.59, 20.51], [-9.79, 4.5, 20.6], [-9.0, 2.78, 20.93], [-9.21, 6.24, 21.15], [-11.52, 4.18, 21.19], [-11.8, 1.07, 21.73], [-6.75, 6.12, 22.21], [-7.0, 2.96, 22.77], [-9.31, 0.97, 22.81], [-9.54, 4.39, 23.01], [-8.72, 2.7, 23.4], [-11.92, 4.62, 23.41], [-8.64, 6.49, 23.48], [-11.59, 0.8, 23.54], [-10.98, 6.68, 23.8], [-11.02, 2.57, 24.11], [-6.79, 0.45, 24.19], [-7.37, 4.89, 24.65], [-8.58, 2.34, 25.25], [-9.0, 7.0, 25.68], [-11.33, 4.83, 25.72], [-11.37, 0.75, 25.93], [-10.74, 6.62, 26.37], [-7.12, 0.78, 26.33], [-10.57, 2.9, 26.33], [-7.25, 4.6, 26.49], [-12.8, 2.93, 26.89], [-0.08, 6.3, 27.07], [-8.94, 4.3, 27.14], [-10.38, 6.85, 28.04], [-10.34, 5.58, 50.65], [-12.52, 6.84, 48.95], [-10.28, 3.14, 48.86], [-10.21, 0.6, 47.47], [-8.12, 4.35, 47.35], [-8.06, 1.81, 45.92], [-10.31, 5.68, 45.9], [-8.17, 6.91, 43.88], [-10.25, 3.11, 43.88], [-10.2, 0.58, 41.82], [-12.45, 4.38, 41.82], [-8.05, 1.85, 40.35], [-10.31, 5.65, 40.35], [-10.24, 3.12, 38.87], [-8.16, 6.92, 38.87], [-10.19, 0.58, 36.82], [-8.11, 4.38, 36.82], [-12.39, 1.87, 34.74], [-10.31, 5.62, 34.76], [-10.23, 3.08, 33.24], [-8.14, 6.95, 33.35], [-8.03, 4.42, 31.81], [-10.14, 0.57, 31.86], [-10.2, 5.61, 30.19], [-6.01, 5.58, 50.65], [-8.18, 6.84, 48.95], [-5.94, 3.14, 48.86], [-5.88, 0.6, 47.47], [-3.79, 4.35, 47.35], [-3.73, 1.81, 45.92], [-5.98, 5.68, 45.9], [-3.83, 6.91, 43.88], [-5.91, 3.11, 43.88], [-5.86, 0.58, 41.82], [-8.12, 4.38, 41.82], [-3.72, 1.85, 40.35], [-5.97, 5.65, 40.35], [-5.91, 3.12, 38.87], [-3.83, 6.92, 38.87], [-5.86, 0.58, 36.82], [-3.78, 4.38, 36.82], [-8.05, 1.88, 34.78], [-5.95, 5.63, 34.8], [-5.89, 3.1, 33.25], [-3.81, 6.95, 33.33], [-3.77, 4.43, 31.79], [-5.83, 0.58, 31.86], [-5.86, 5.8, 30.02], [-1.68, 5.58, 50.65], [-3.85, 6.84, 48.95], [-1.61, 3.14, 48.86], [-1.54, 0.6, 47.47], [-12.45, 4.35, 47.35], [-12.39, 1.81, 45.92], [-1.64, 5.68, 45.9], [-12.5, 6.91, 43.88], [-1.58, 3.11, 43.88], [-1.53, 0.58, 41.82], [-3.78, 4.38, 41.82], [-12.39, 1.85, 40.35], [-1.64, 5.65, 40.35], [-1.58, 3.12, 38.87], [-12.49, 6.92, 38.87], [-1.52, 0.58, 36.82], [-12.44, 4.38, 36.82], [-3.7, 1.87, 34.77], [-1.62, 5.62, 34.77], [-1.57, 3.09, 33.21], [-12.5, 6.94, 33.29], [-12.46, 4.42, 31.74], [-1.5, 0.56, 31.8], [-1.76, 5.73, 29.93]], "largest_force_eV_per_A": 0.042}, "notes_on_the_results": {"warnings": ["In the slab of KPrS₂, the elements' potentials have shifted from the bulk's by amounts that differ by 0.28 eV, and their mean places its edges.", "KPrS₂'s bare levels, and so the dipole, are those of its partly filled plane, and may be far from a real surface's. So may the line-up, where the crystals hardly bond."]}, "run_times": ["structure search with the learned potential PET-MAD and D3 (240 atoms): 732 s on 16 vCPUs (AMD EPYC).", "r²SCAN+rVV10 potentials and edges of a bulk crystal in our DFT code, 2 runs (4 to 12 atoms): 5 s each on 16 vCPUs (AMD EPYC).", "HSE06 band edges of a bulk crystal in our DFT code (12 atoms): 24 s on 16 vCPUs (Intel Xeon).", "HSE06 band edges of a bulk crystal in our DFT code (4 atoms): 12 s on 16 vCPUs (AMD EPYC).", "r²SCAN+rVV10 relaxation of a slab in our DFT code, 3 runs (72 to 240 atoms): 168 to 1,542 s each on 16 vCPUs (Intel Xeon).", "r²SCAN+rVV10 single point of a slab in our DFT code (240 atoms): 474 s on 60 vCPUs (Intel Xeon).", "r²SCAN+rVV10 single point of a slab in our DFT code, 2 runs (72 to 168 atoms): 124 to 172 s each on 16 vCPUs (Intel Xeon)."]}